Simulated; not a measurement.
{"formula": "Sc3Pd", "space_group": "Pnma", "property": "orbital make-up of the electronic states", "method": {"name": "r²SCAN, with Löwdin's projections of the states", "program": "our DFT code", "known_error": "In our tests on 61 crystals, our DFT code and VASP agreed within 0.05 eV on a centre and 1 point on a share nine times in ten, but another choice of orbitals often changes a share by 10 to 60% of itself, and typically moves a centre by 0.1 eV, or by 0.3 for an early metal's d and 0.7 for a metal's p."}, "notes": ["Our DFT code projects the states on free atoms' orbitals, made orthogonal by Löwdin's method, and our own script averages over energy, so counts and shares are approximate.", "A shell's centre is the mean energy of the middle 80% of its filled states, over all its element's atoms, and its marks are the means around their 10% and 90% points. Its count includes its share of the bonds, so a formally empty shell has one too.", "Energies are from the Fermi level, and states are counted down to −12 eV, or −17 for Sc 3d. A shell may have gaps between its marks, so its centre is a mean and needn't be a level. Weight in a distant band can pull a mark far out, and the centre too.", "Densities of states are of both spins, and are converged to about 5%, except beside narrow peaks and in dips. Those at the Fermi level are averaged over about 0.1 eV, so beside a steep edge they take in its tail.", "The rest of the states lies in shells that aren't named, such as most elements' outer s, or in no orbital, as between the atoms. Most metals' empty p shells aren't projected on, so their neighbours' counts and shares take in part of that weight.", "The d shell of Sc is wide enough to take in part of the neighbours' states, so its weight in the filled states and at the Fermi level can be too high."], "structure": {"cell": {"a": 6.383, "b": 8.871, "c": 6.151}, "sites": [["Sc", "4c", 0.0189, 0.25, 0.1023], ["Sc", "8d", 0.193, 0.0522, 0.6964], ["Pd", "4c", 0.4238, 0.25, 0.9739]], "relaxed_in": "r²SCAN", "starting_structure": "a guess, made by putting other elements into a structure that a learned potential had relaxed, and scaling its cell"}, "values": {"filled_shells": {"Sc 3d": {"electrons_per_atom": 1.8, "centre_eV": -1.31, "lower_mark_eV": -3.8, "upper_mark_eV": -0.1}, "Pd 4d": {"electrons_per_atom": 9.2, "centre_eV": -3.84, "lower_mark_eV": -4.2, "upper_mark_eV": -3.4}}, "states_at_the_fermi_level_per_eV_per_atom": 1.18, "mean_states_per_eV_per_atom_in_ranges_from_the_fermi_level": {"−1.5 to 0 eV": 0.79, "−0.3 to 0 eV": 1.11, "0 to 0.3 eV": 0.96, "0 to 1.5 eV": 1.44}, "shares_at_the_fermi_level_percent": {"Sc 3d": 77, "Pd 4d": 3, "the rest": 20}, "states_at_the_fermi_level_per_eV_per_atom_of_its_element": {"Sc 3d": 1.21, "Pd 4d": 0.15}}, "ground_state": {"method": "r²SCAN", "program": "our DFT code", "energy_above_hull_meV_per_atom": 35, "magnetic_order": "none"}, "notes_on_the_results": {"notes": ["Within 1.5 eV of the Fermi level the density of states, per eV and atom and averaged over about 0.1 eV, is highest (2.15) at +1.15 eV. Within 1.5 eV of the Fermi level it is lowest (0.37) at −1.15 eV."]}, "run_times": {"this_property": ["Our DFT code, r²SCAN single point with density of states (16 atoms, 144 k-points, 968-point k-mesh for the density of states): 56 s on 16 vCPUs (AMD EPYC)."]}}